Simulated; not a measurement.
{"property": "segregation of a dopant, solute or vacancy to a planar fault", "host": "GaN", "host_structure": "wurtzite", "fault": "I1 stacking fault on (0 0 0 1)", "guest": "Fe on a site of Ga, neutral", "series": ["Guests on sites of Ga at the I1 stacking fault on (0 0 0 1) in wurtzite GaN"], "definition": "A segregation energy is that of the cell with the guest at a site, less that with it at the reference, 11.3 Å from the fault's middle. A negative one means that the fault binds the guest. The record is for this charge alone, which needn't be the stable one.", "method": "r²SCAN, with plane waves and PAW, in a fixed periodic cell of 216 sites, in which the faults lie 23 Å apart and the guest 11.0 Å from its images. The learned potential PET-MAD, which knows no charge, relaxed 24 starts, with the guest or its neighbours pushed off each site. r²SCAN relaxed every atom, from each ideal site, shaken and without symmetry. The plane waves faded out smoothly about a cutoff of 510 eV, with Gaussian smearing of 0.01 eV, and energies are taken to zero width. The k-mesh was 2×2×1, shifted off Γ. The DFT code's search for lower electronic states ran on each final structure, and included magnetic ones. HSE06 and PBEsol repeated the main sites as single points on r²SCAN's structures, at 480 and 480 eV. The structures were scaled by 1.000 for PBEsol, which brings the pure host to that functional's own volume. There is no spin–orbit coupling, and no vibration or temperature. Neighbours are listed out to 2.37 Å, or to 1.22 times the nearest one's distance if that is more.", "known_errors": "No segregation energy has been checked against a measurement. Wider or longer cells moved ten guests' energies by 0.003 eV (3%) on average, and at most by 0.019. A search with about three times the starts, and harder shakes, changed one of 32 cases drawn at random by over 0.01 eV: an interstitial H, by 0.08. None of those guests had a lone pair.", "segregation_energy_on_the_site_nearest_the_fault's_middle_eV": {"r2SCAN": 0.002, "HSE06": 0.002, "PBEsol": 0.002}, "agreement": "Every method is within 0.01 of zero.", "lowest_site_near_the_fault": {"height_ang": 1.62, "segregation_energy_eV": {"r2SCAN": -0.005, "HSE06": 0.001, "PBEsol": -0.017}}, "sites": [{"height_ang": -0.98, "segregation_energy_eV": {"r2SCAN": 0.002, "HSE06": 0.002, "PBEsol": 0.002}, "r2SCAN": {"without_the_guest": {"stacking": "cubic", "neighbours_ang": "3 N at 1.946, 1 N at 1.955", "bader_charge_e": 1.66}, "neighbours_ang": "3 N at 1.965, 1 N at 1.972", "move_off_the_site_ang": 0.0, "bader_charge_e": 1.54, "moment_muB": 3.91, "gap_on_a_mesh_that_misses_the_band_edges_eV": 2.09}}, {"height_ang": 1.62, "segregation_energy_eV": {"r2SCAN": -0.005, "HSE06": 0.001, "PBEsol": -0.017}, "r2SCAN": {"without_the_guest": {"stacking": "hexagonal", "neighbours_ang": "3 N at 1.947, 1 N at 1.953", "bader_charge_e": 1.66}, "neighbours_ang": "4 N at 1.964", "move_off_the_site_ang": 0.0, "bader_charge_e": 1.53, "moment_muB": 3.9, "gap_on_a_mesh_that_misses_the_band_edges_eV": 2.08}}, {"height_ang": -3.57, "segregation_energy_eV": {"r2SCAN": 0.002}, "r2SCAN": {"without_the_guest": {"stacking": "hexagonal", "neighbours_ang": "3 N at 1.946, 1 N at 1.953", "bader_charge_e": 1.67}, "neighbours_ang": "4 N at 1.966", "move_off_the_site_ang": 0.0, "bader_charge_e": 1.54, "moment_muB": 3.91, "gap_on_a_mesh_that_misses_the_band_edges_eV": 2.11}}, {"height_ang": 4.21, "segregation_energy_eV": {"r2SCAN": 0.001}, "r2SCAN": {"without_the_guest": {"stacking": "hexagonal", "neighbours_ang": "3 N at 1.946, 1 N at 1.953", "bader_charge_e": 1.67}, "neighbours_ang": "4 N at 1.966", "move_off_the_site_ang": 0.0, "bader_charge_e": 1.54, "moment_muB": 3.91, "gap_on_a_mesh_that_misses_the_band_edges_eV": 2.1}}, {"height_ang": 9.39, "segregation_energy_eV": {"r2SCAN": 0.0}, "r2SCAN": {"without_the_guest": {"stacking": "hexagonal", "neighbours_ang": "3 N at 1.946, 1 N at 1.953", "bader_charge_e": 1.67}, "neighbours_ang": "4 N at 1.966", "move_off_the_site_ang": 0.0, "bader_charge_e": 1.54, "moment_muB": 3.91, "gap_on_a_mesh_that_misses_the_band_edges_eV": 2.1}}, {"height_ang": -11.35, "role": "the reference", "stands_at_eV": 0.0, "r2SCAN": {"without_the_guest": {"stacking": "hexagonal", "neighbours_ang": "3 N at 1.946, 1 N at 1.953", "bader_charge_e": 1.67}, "neighbours_ang": "4 N at 1.966", "move_off_the_site_ang": 0.0, "bader_charge_e": 1.54, "moment_muB": 3.91, "gap_on_a_mesh_that_misses_the_band_edges_eV": 2.1}}], "change_in_the_fault's_energy_for_each_percent_of_those_sites_mJ_per_m2": {"about": "It's an estimate for dilute guests spread at random, with no segregation. One part sums the energies on the 4 atomic planes of Ga nearest the fault, and is uncertain by about 0.4, from the reference alone. The other is from the fault's own stress, as each per cent changes the lattice by +0.013%, taken as alike along all axes.", "r2SCAN": 0.0, "its_parts": {"from_the_sites": 0.0, "from_the_lattice": 0.0}}, "relaxation_volume_at_the_reference_from_the_cell's_pressure_r2SCAN_ang3": 0.9, "clean_fault_r2SCAN": {"energy_mJ_per_m2": 25.0, "expansion_along_the_normal_ang": 0.005, "volume_for_each_site_ang3": 11.38}, "perfect_crystal_r2SCAN": {"space_group": "P6_3mc (186)", "unstrained_cell_to_which_the_indices_refer": {"a_ang": 3.184, "b_ang": 3.184, "c_ang": 5.184, "alpha": 90.0, "beta": 90.0, "gamma": 120.0}, "bulk_modulus_at_fixed_shape_and_sites_GPa": 197, "unstrained_gap_eV": 2.37}, "structures_r2SCAN": {"about": "The atoms are those nearest the guest, in Å from it, with z along the fault's normal.", "cell_ang": [[9.551, -5.514, 0.0], [0.0, 11.029, 0.0], [-1.592, 0.919, 23.334]], "at_a_height_of_-0.98_ang": ["Fe 0.000 0.000 0.000", "N 1.608 -0.928 -0.643", "N -1.608 -0.928 -0.643", "N 0.000 1.856 -0.643", "N 0.000 0.000 1.972", "Ga 1.594 -0.920 -2.593", "Ga -1.594 -0.920 -2.593", "Ga 0.000 1.841 -2.593", "Ga 0.000 -1.841 2.600", "Ga 1.594 0.920 2.600", "Ga -1.594 0.921 2.600", "Ga 1.595 2.760 0.002", "Ga 3.187 0.001 0.002", "Ga -1.592 -2.761 0.002", "Ga 1.593 -2.761 0.002", "Ga -3.187 0.001 0.002", "Ga -1.594 2.760 0.002", "N 0.000 0.000 -3.230"], "at_the_reference": ["Fe 0.000 0.000 0.000", "N -1.609 -0.929 -0.644", "N 1.609 -0.929 -0.644", "N 0.000 1.857 -0.644", "N 0.000 0.000 1.967", "Ga -1.594 -0.920 -2.594", "Ga 1.594 -0.920 -2.594", "Ga 0.000 1.841 -2.594", "Ga -1.595 -0.921 2.596", "Ga 1.595 -0.921 2.596", "Ga 0.000 1.841 2.596", "Ga 1.594 2.760 0.002", "Ga 3.187 0.001 0.002", "Ga -1.593 -2.761 0.002", "Ga -3.187 0.001 0.002", "Ga -1.594 2.760 0.002", "Ga 1.593 -2.761 0.002", "N 0.000 0.000 -3.231"]}, "run_times": ["r²SCAN relaxation of the perfect crystal, in the DFT code (4 atoms): 12 s on 8 vCPUs (AMD EPYC).", "r²SCAN relaxation of a fault, with single points of it and of the perfect crystal, in the DFT code (18 atoms): 34 s on 16 vCPUs (AMD EPYC).", "a search of a guest's sites and forms on the learned potential PET-MAD (216 atoms): 132 s on 16 vCPUs (AMD EPYC).", "r²SCAN runs of the wide cell without a guest, in the DFT code, 2 runs (216 atoms): 43 to 105 s each on 16 vCPUs (AMD EPYC, Intel Xeon).", "r²SCAN relaxation and single point of a guest at one site, in the DFT code, 6 runs (216 atoms): 644 to 2,501 s each on 16 vCPUs (AMD EPYC, Intel Xeon).", "HSE06 single points on r²SCAN's structures, in the DFT code (216 atoms): 5,573 s on 32 vCPUs (AMD EPYC 9755).", "PBEsol search for the perfect crystal's volume, in the DFT code (4 atoms): 4 s on 8 vCPUs (AMD EPYC).", "PBEsol single points on r²SCAN's structures, in the DFT code, 3 runs (216 atoms): 448 to 914 s each on 16 vCPUs (Intel Xeon, Intel Xeon 6975P-C)."]}